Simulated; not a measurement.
{"property": "local vibrational modes of a defect", "host": "zinc-blende InP", "formula": "InP", "defect": "an interstitial O", "symbol": "O_i", "charge": "0", "space_group_of_the_host": "F-43m", "series": ["Local modes of an interstitial atom in zinc-blende InP", "Local modes of O_i in zinc-blende InP, by charge", "Local modes of O_i(0) across hosts"], "method": "Every value is calculated by DFT, and not measured, in the plane-wave PAW program VASP 6.6.1, and is in the meta-GGA r²SCAN unless it's under another method's name. The cell has 64 sites, on the lattice of r²SCAN in our DFT code, with a shifted 2×2×2 k-mesh, a cutoff of 500 eV and the PAW files In_d, O_GW_new and P_GW. Each run began with a rough one in PBEsol. The form and spin that it starts from were the lowest at this charge in HSE06, in a search of many sites, shapes and spins in our DFT code, in which this charge is stable for some Fermi levels. That leaves out states whose carrier spreads into the host's bands. Such a search misses a lower form in about 4% of cases. r²SCAN relaxed that start, and moved the light atom (O#1) by ±0.02 Å along three axes. The other force constants began as the perfect supercell's in r²SCAN, with guessed springs for new bonds. Those that a local mode needs were then calculated, by further moves along it, until at least 95% of it lay along calculated moves. That analysis is by our own code. To compare methods, r²SCAN, the screened hybrid HSE06 and the GGAs PBEsol and RPBE were each set to relax the defect in a cell of 64 sites with one k-point, and to move it there along the highest of those modes, up to three (only the highest of a degenerate set), allowing for a small change in their shape. All keep that one lattice. Each method's own would change its values. There is no dispersion term, spin–orbit coupling, temperature or zero-point expansion of the lattice.", "lab_check": "For modes of heavier atoms, r²SCAN passed a check against 45 measured lines in semiconductors, with none in an oxide. It found no mode for one. Its harmonic values of the rest were 2.0% off on average and 9% at worst, and its changes between defects in one host were 8% off, with the right sign in 269 of the 270 that were over 3%. HSE06 was about 2% off, and PBEsol and RPBE 3 to 4% too low. Over both H and heavier atoms, 45 isotope shifts were 4.6% off. Most of the measured lines were read in abstracts, reviews and tables, and no mode in a gap of the host's bands was among them.", "known_error": "No larger cell was tried in this host. In silicon, a cell of this size with this k-mesh mostly gave wavenumbers up to 3% lower than one of 216 sites, and another structure for H beside Pt or Ag. Harder PAW files at 950 eV changed 115 defects' modes by 0.5% on average and 7% at most. Moving every atom changed three defects' by at most 0.2%. A mode near a band's edge can count as local in one cell and not in another, and one can be missed if it's weakly localised, above all in a gap, or if it lies mostly on a displaced neighbour. Under 1,000 cm⁻¹ HSE06's values, which come from its forces, are now and then rough. ", "definitions": "A local mode here lies outside the perfect crystal's phonon bands (over 1% above their top, or in a gap and 2.5% clear of them), and has at least 30% of its kinetic energy on the light atoms and their neighbours. The defect's other atoms may have modes of their own, which are given apart, and only where they were calculated and lie over 2% above the bands. The point group is that of the atoms within about 3 Å of the defect, to 0.05 Å. Modes that it makes degenerate are given as one, at their mean, since the cell's shape and its k-points can split them, and can lower the point group too. Wavenumbers are harmonic unless they're called anharmonic, and are for each element's commonest isotope. Whether a mode shows in infrared absorption or Raman scattering isn't calculated. A light atom's force constants and own wavenumbers are with every other atom held, along its three principal axes, and aren't lines of a spectrum. Its quartiles are those of the wavenumbers among which its kinetic energy along that axis is shared once all atoms move. Inside the host's bands these are rough, since they rest mostly on the perfect crystal's force constants, and are no sharp lines. A small v is a vacancy.", "notes": ["In the run with a net spin of 2 μB the energy stopped changing before the density was self-consistent, so that energy is rough."], "structure_in_r²SCAN": {"shape": "One O lies between the sites, with 1 P at 1.58 Å and 1 In at 2.06 Å. Of the host's other atoms, these have drawn apart: P–In from 2.56 to 3.44 Å.", "point_group": "C1, but within 0.15 Å of Cs", "atoms_Å": {"O#1": "0.000 0.000 0.000", "P#2": "-0.665 -1.305 0.604", "In#3": "1.356 0.601 -1.423", "In#4": "1.038 -2.716 1.862", "In#5": "-1.924 -2.699 -1.118", "P#6": "2.560 -1.237 -2.633"}, "largest_force_left_eV/Å": 0.009}, "electrons_in_r²SCAN": {"net_spin_μB": 0, "least_gap_within_one_spin_at_the_k_point_eV": 1.88, "energies_of_other_net_spins_above_it_unrelaxed_with_64_sites_and_one_k_point_eV": {"2 μB": 1.99}}, "top_of_the_host's_phonon_bands_in_r²SCAN": "341 cm⁻¹, from the force constants of a perfect cell of 216 sites. Those lack the long-range field of the longest longitudinal optical waves, which may lie higher, or in a gap. Without that field a gap among the optical bands can also close, and a mode in it then isn't listed.", "local_modes": [{"r²SCAN_wavenumber_cm⁻¹": 955, "degeneracy": 1, "lies": "180% above the host's phonon bands", "motion": "It mainly stretches P#2–O#1.", "shares_of_its_kinetic_energy": {"O#1": 0.74, "P#2": 0.25}, "moves_for_a_longest_of_1": {"O#1": "0.50 0.72 -0.48", "P#2": "-0.18 -0.34 0.17"}, "changes_of_bonds_with_those_moves": {"O#1–P#2": 1.41, "O#1–In#3": -0.89}, "direction_of_O#1's_move": "11° from a ⟨111⟩ direction", "isotopes_in_r²SCAN": [{"change": "¹⁸O in place of ¹⁶O at O#1", "wavenumber_cm⁻¹": 915, "shift_cm⁻¹": -40.3}], "by_method_with_64_sites_and_one_k_point_cm⁻¹": {"r²SCAN": 958, "HSE06": 989, "PBEsol": 935, "RPBE": 915}, "methods'_range_as_%_of_their_mean": 7.8}, {"r²SCAN_wavenumber_cm⁻¹": 399, "degeneracy": 1, "lies": "17% above the host's phonon bands", "shares_of_its_kinetic_energy": {"P#2": 0.42, "O#1": 0.41, "In#3": 0.11}, "moves_for_a_longest_of_1": {"O#1": "-0.63 0.29 0.72", "P#2": "-0.03 -0.73 0.00", "In#3": "0.13 0.04 -0.14", "P#6": "-0.01 0.07 0.01"}, "changes_of_bonds_with_those_moves": {"O#1–P#2": 0.31, "O#1–In#3": 1.03}, "direction_of_O#1's_move": "17° from a ⟨110⟩ direction", "isotopes_in_r²SCAN": [{"change": "¹⁸O in place of ¹⁶O at O#1", "wavenumber_cm⁻¹": 389, "shift_cm⁻¹": -9.1}], "by_method_with_64_sites_and_one_k_point_cm⁻¹": {"r²SCAN": 402, "HSE06": 397, "PBEsol": 392, "RPBE": 395}, "methods'_range_as_%_of_their_mean": 2.4}, {"r²SCAN_wavenumber_cm⁻¹": 357, "degeneracy": 1, "lies": "4% above the host's phonon bands, but so near them that the longest longitudinal optical waves, which the cell lacks, may reach it", "motion": "It's mostly a motion of other atoms, with under a tenth of its kinetic energy on O#1.", "shares_of_its_kinetic_energy": {"P#2": 0.42, "P#6": 0.19, "In#3": 0.05}, "moves_for_a_longest_of_1": {"O#1": "-0.06 -0.02 0.19", "P#2": "-0.89 0.36 0.27", "In#3": "0.11 -0.08 -0.11", "In#4": "0.07 -0.05 0.05", "P#6": "-0.17 0.63 0.16"}, "changes_of_bonds_with_those_moves": {"O#1–In#3": 0.3}, "by_method_with_64_sites_and_one_k_point_cm⁻¹": {"r²SCAN": 361, "HSE06": 362, "PBEsol": 351, "RPBE": 354}, "methods'_range_as_%_of_their_mean": 3.2}, {"r²SCAN_wavenumber_cm⁻¹": 354, "degeneracy": 1, "lies": "4% above the host's phonon bands, but so near them that the longest longitudinal optical waves, which the cell lacks, may reach it", "motion": "It's mostly a motion of other atoms, with under a tenth of its kinetic energy on O#1.", "shares_of_its_kinetic_energy": {"P#2": 0.65, "In#5": 0.04, "In#4": 0.03}, "moves_for_a_longest_of_1": {"O#1": "-0.19 -0.02 -0.10", "P#2": "0.50 0.06 0.87", "In#3": "0.01 -0.02 -0.05", "In#4": "-0.08 0.07 -0.05", "In#5": "-0.06 -0.06 -0.10", "P#6": "-0.07 0.15 0.00"}}, {"r²SCAN_wavenumber_cm⁻¹": 196, "degeneracy": 1, "lies": "in the gap between the host's phonon bands, from 179 to 295 cm⁻¹", "shares_of_its_kinetic_energy": {"O#1": 0.44, "P#2": 0.23, "In#5": 0.12, "In#4": 0.11, "In#3": 0.02}, "moves_for_a_longest_of_1": {"O#1": "-0.20 0.94 0.29", "P#2": "0.23 0.43 -0.18", "In#3": "0.04 -0.05 -0.06", "In#4": "0.04 -0.14 0.12", "In#5": "-0.11 -0.15 -0.07", "P#6": "-0.03 -0.04 0.03"}, "changes_of_bonds_with_those_moves": {"O#1–In#3": 0.11}, "direction_of_O#1's_move": "20° from a ⟨100⟩ direction", "isotopes_in_r²SCAN": [{"change": "¹⁸O in place of ¹⁶O at O#1", "wavenumber_cm⁻¹": 191, "shift_cm⁻¹": -4.9}]}], "modes_above_the_bands_on_the_defect's_other_atoms": [{"r²SCAN_wavenumber_cm⁻¹": 351, "atom_with_the_largest_share": "P (19%), 5.1 Å from the nearest light atom, with In at 2.51 Å, In at 2.53 Å, In at 2.55 Å and In at 2.55 Å"}], "light_atoms_in_r²SCAN": [{"atom": "O#1", "neighbours_Å": {"P#2": 1.585, "In#3": 2.056}, "angle_between_them_°": 141, "principal_axes": [{"axis": "-0.52 -0.69 0.50", "force_constant_eV/Å²": 41.2, "own_wavenumber_cm⁻¹": 836, "quartiles_cm⁻¹": [400, 960, 960]}, {"axis": "-0.43 0.72 0.55", "force_constant_eV/Å²": 4.48, "own_wavenumber_cm⁻¹": 276, "quartiles_cm⁻¹": [200, 200, 400]}, {"axis": "-0.74 0.07 -0.67", "force_constant_eV/Å²": 0.81, "own_wavenumber_cm⁻¹": 117, "quartiles_cm⁻¹": [20, 110, 120]}]}], "bonds_by_method_with_64_sites_and_one_k_point_Å": {"O#1–P#2": {"r²SCAN": 1.583, "HSE06": 1.577, "PBEsol": 1.592, "RPBE": 1.603}}, "host_crystal": {"primitive_cell_Å": ["2.9534 -2.9534 0.0000", "-2.9534 0.0000 -2.9533", "2.9534 2.9534 0.0000"], "supercell_matrices": {"64 sites": [[-2, -4, -2], [-2, 0, 2], [-2, 0, -2]]}}, "run_times": ["r²SCAN relaxation, force constants and local modes, in VASP, in the small cell, on a 2×2×2 k-mesh (65 atoms): 12,750 s on 32 vCPUs (AMD EPYC).", "r²SCAN relaxation and displacements, in VASP, in the small cell (65 atoms): 1,760 s on 16 vCPUs (AMD EPYC).", "HSE06 relaxation and displacements, in VASP, in the small cell (65 atoms): 4,397 s on 32 vCPUs (AMD EPYC).", "PBEsol relaxation and displacements, in VASP, in the small cell (65 atoms): 595 s on 16 vCPUs (AMD EPYC).", "RPBE relaxation and displacements, in VASP, in the small cell (65 atoms): 840 s on 16 vCPUs (AMD EPYC).", "r²SCAN single point at another spin, in VASP, in the small cell (65 atoms): 138 s on 16 vCPUs (AMD EPYC)."]}